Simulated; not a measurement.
{"material": "P6₃/mmc InGaO₃(10-12) on Pmn2₁ Ag₃PS₄(100)", "family": "junctions of semiconductors and insulators", "design": {"substrate": "Ag3PS4", "film": "InGaO3", "fit": 1}, "method": "One abrupt interface between two stoichiometric slabs in vacuum, at 0 K, with the film strained to the substrate. Indices are on the axes of each space group's standard setting. Each crystal was relaxed beforehand in r²SCAN+rVV10 in VASP. The learned potential PET-MAD ranked its faces and endings, and with D3 chose the arrangement, and but for magnetic metals and some other magnets set the film's thinning and inner displacements and each slab's far face, which DFT holds as they are. r²SCAN+rVV10 in our DFT code (PAW, 480 eV, dipole correction) relaxed up to 6 Å on each side of the interface, and the same atoms of each slab alone, for up to three pairs of endings. The values are those of the pair with the highest work of separation less the cost of its two cuts, which is the potential's less what the bare slabs gain in DFT. Band edges are those of the unstrained bulk crystals in HSE06, plus any spin–orbit shift from r²SCAN in VASP, lined up by the atoms' potentials in each slab's middle, and followed to the interface along any field there.", "check_against_measurements": {"summary": "The valence offsets were compared with published measurements on 103 pairs, whatever face was measured, and the conduction offsets on 40, many of them derived from measured gaps. They were 0.91 and 0.93 eV off (root mean square). Half of the valence offsets were within 0.38 eV, but 19 missed by over 1 eV, and the worst by 3.9 eV. Sorted afterwards, those with a face that is said to be made neutral by a partly filled plane, or with a warning of a field, did no better than predicting no change, and those with a gap of over 6 eV were about 1.2 eV off. The work and the dipole are unchecked. About a fifth of the library was added after this comparison: most of its magnets, ordered alloys and semimetals, every crystal of over 24 atoms, and those with Pr, Nd or a noble gas.", "properties": {"valence offset": {"bar": "missed, with a mean error in a change of 0.92 eV, against a bar of 0.35 and 1.76 for predicting no change", "least_change_taken_as_resolved": "0.95 eV"}, "conduction offset": {"bar": "missed, with a mean error in a change of 0.70 eV, against a bar of 0.35 and 1.42 for predicting no change", "least_change_taken_as_resolved": "0.95 eV"}}}, "warnings": ["Nothing tests how far the two crystals would react in time, or whether this interface could be grown. Other faces, endings or oxygen contents can give very different values."], "caution": "Some of these results are doubtful; see the notes after them.", "substrate": {"formula": "Ag3PS4", "space_group": "Pmn2_1", "lattice_lengths_A": [7.557, 6.855, 6.489], "face": "(100)", "cells_in_the_ending": 1, "outer_planes_before_relaxing": "AgS, AgPS₂ at 1.7 Å", "on_the_relaxed_bare_face": "each element's outermost atom lies at a depth of 0.0 Å for S, 0.5 Å for Ag and 1.6 Å for P", "hse06_gap_eV": 2.3, "r2scan_rvv10_gap_without_spin_orbit_coupling_eV": 1.55, "spin_orbit_coupling_included": true, "bare_ionisation_energy_eV": 6.08, "bare_electron_affinity_eV": 3.78}, "film": {"formula": "InGaO3", "space_group": "P6_3/mmc", "lattice_lengths_A": [3.322, 3.322, 12.027], "face": "(10-12)", "cells_in_the_ending": 1, "outer_planes_before_relaxing": "O₂, GaO at 0.9 Å, In₂ at 1.3 Å, GaO at 1.7 Å (the cut goes through a plane of O₄, and leaves it partly filled, with O₂)", "on_the_relaxed_bare_face": "each element's outermost atom lies at a depth of 0.0 Å for O, 1.0 Å for Ga and 1.1 Å for In", "note": "The lattice lengths are the unstrained crystal's, and the bare levels the strained film's.", "hse06_gap_eV": 3.3, "r2scan_rvv10_gap_without_spin_orbit_coupling_eV": 2.19, "spin_orbit_coupling_included": true, "bare_ionisation_energy_eV": 9.07, "bare_electron_affinity_eV": 5.77}, "fit": "2 cells of InGaO₃(10-12) on 2 of Ag₃PS₄(100), with [1-210] along [001], in 89.0 Å² and 236 atoms; the film is strained by +2.8% and −2.3% in the plane and +0.1% along its normal", "values": {"valence_offset_eV": -2.26, "conduction_offset_eV": -1.26, "work_of_separation_J_per_m2": 0.8, "shortest_distance_across_A": 2.08, "interface_dipole_eV": 0.73, "alignment": "staggered (type II), with the lower conduction edge in InGaO₃ and the higher valence edge in Ag₃PS₄"}, "standard_errors": {}, "definitions": {"valence_offset_eV": "The film's valence edge less the substrate's.", "conduction_offset_eV": "The film's conduction edge less the substrate's.", "work_of_separation_J_per_m2": "The energy to part the interface into two relaxed slabs, with the film still strained.", "shortest_distance_across_A": "The shortest distance between an atom of the substrate and one of the film.", "interface_dipole_eV": "How far joining raises the film's levels against the substrate's, from where a common vacuum level puts them."}, "search": ["the learned potential PET-MAD, with D3's dispersion, relaxed 32 placings, and has a work of separation of 0.80 J/m² for this one", "Ag₃PS₄ ends, before relaxing and in one cell of its face, in AgS, AgPS₂ at 1.7 Å", "InGaO₃ ends, before relaxing and in one cell of its face, in O₂, GaO at 0.9 Å, In₂ at 1.3 Å, GaO at 1.7 Å (the cut goes through a plane of O₄, and leaves it partly filled, with O₂)"], "other_endings": [], "bonding": "shortest distance across 2.08 Å (O–Ag, the film's atom first); contacts within 1.17 times their covalent radii and 0.7 Å of both atoms' shortest: O–Ag 3.4 per nm² at 2.08–2.37 Å, In–S 3.4 per nm² at 2.53–2.88 Å", "structure": {"cell_A": [[6.489, 0.0, 0.0], [0.0, 13.709, 0.0], [0.0, 0.0, 56.0]], "symbols": "Ag S Ag P S S S Ag Ag S Ag P S S S Ag Ag S Ag P S S S Ag Ag S Ag P S S S Ag Ag S Ag P S S S Ag Ag S Ag P S S S Ag Ag S Ag P S S S Ag Ag S Ag P S S S Ag Ag S Ag P S S S Ag Ag S Ag P S S S Ag Ag S Ag P S S S Ag Ag S Ag P S S S Ag O O Ga O In In O Ga O O O O Ga O In In O Ga O O O O Ga O In In O Ga O O O O Ga O In In O Ga O O O O Ga O In In O Ga O O O O Ga O In In O Ga O O O O Ga O In In O Ga O O O O Ga O In In O Ga O O O O Ga O In In O Ga O O O O Ga O In In O Ga O O O O Ga O In In O Ga O O O O Ga O In In O Ga O O O O Ga O In In O Ga O O O O Ga O In In O Ga O O", "substrate_atoms": 96, "positions_from_the_learned_potential_A": [[2.64, 2.48, 8.05], [2.31, 4.72, 7.43], [6.29, 0.55, 9.73], [3.24, 5.5, 9.06], [2.39, 0.54, 9.31], [5.26, 5.43, 8.77], [2.69, 4.56, 10.84], [3.55, 2.12, 10.9], [0.14, 4.88, 11.01], [5.99, 2.41, 11.32], [3.22, 5.85, 12.97], [0.17, 1.34, 12.97], [5.79, 6.33, 12.97], [2.21, 1.32, 12.97], [6.02, 2.36, 14.65], [0.34, 4.81, 14.66], [3.58, 2.04, 15.07], [2.78, 4.49, 15.08], [6.47, 1.0, 16.75], [3.41, 5.52, 16.75], [2.55, 0.52, 16.75], [5.45, 5.53, 16.75], [2.78, 4.49, 18.43], [3.58, 2.04, 18.44], [0.34, 4.81, 18.84], [6.02, 2.36, 18.86], [3.22, 5.85, 20.53], [0.17, 1.34, 20.53], [5.79, 6.33, 20.53], [2.21, 1.32, 20.53], [6.02, 2.36, 22.21], [0.34, 4.81, 22.22], [3.58, 2.04, 22.62], [2.78, 4.49, 22.63], [0.14, 0.66, 24.05], [3.42, 5.53, 24.31], [2.67, 0.54, 24.37], [5.46, 5.61, 24.23], [2.83, 4.45, 25.97], [3.42, 1.8, 26.43], [0.31, 4.52, 26.06], [5.97, 2.09, 26.1], [3.37, 6.25, 27.69], [6.42, 1.53, 28.03], [5.91, 6.17, 27.88], [1.95, 1.78, 28.49], [5.35, 2.89, 29.11], [1.28, 4.37, 28.76], [2.64, 9.34, 8.05], [2.31, 11.58, 7.43], [6.29, 7.41, 9.73], [3.24, 12.35, 9.06], [2.39, 7.39, 9.31], [5.26, 12.29, 8.77], [2.69, 11.41, 10.84], [3.55, 8.98, 10.9], [0.14, 11.74, 11.01], [5.99, 9.26, 11.32], [3.22, 12.71, 12.97], [0.17, 8.19, 12.97], [5.79, 13.19, 12.97], [2.21, 8.18, 12.97], [6.02, 9.22, 14.65], [0.34, 11.66, 14.66], [3.58, 8.9, 15.07], [2.78, 11.35, 15.08], [6.47, 7.86, 16.75], [3.41, 12.37, 16.75], [2.55, 7.38, 16.75], [5.45, 12.39, 16.75], [2.78, 11.35, 18.43], [3.58, 8.9, 18.44], [0.34, 11.66, 18.84], [6.02, 9.22, 18.86], [3.22, 12.71, 20.53], [0.17, 8.19, 20.53], [5.79, 13.19, 20.53], [2.21, 8.18, 20.53], [6.02, 9.22, 22.21], [0.34, 11.66, 22.22], [3.58, 8.9, 22.62], [2.78, 11.35, 22.63], [0.08, 7.88, 24.29], [3.41, 12.31, 24.38], [2.61, 7.42, 24.38], [5.45, 12.18, 24.36], [2.76, 11.46, 26.12], [3.42, 8.97, 26.31], [0.29, 11.71, 26.52], [5.99, 9.2, 26.33], [3.27, 13.16, 29.06], [0.07, 8.1, 28.0], [5.8, 13.28, 28.26], [2.06, 8.24, 28.38], [5.46, 9.12, 29.46], [0.74, 11.81, 29.5], [5.02, 2.8, 48.57], [5.02, 6.92, 48.31], [3.4, 7.15, 47.6], [3.4, 11.73, 47.74], [3.39, 3.2, 47.48], [5.02, 10.46, 47.09], [3.4, 8.99, 46.93], [3.4, 13.24, 46.63], [3.39, 1.28, 46.1], [3.4, 6.05, 46.01], [5.02, 12.68, 45.85], [5.02, 3.75, 45.95], [5.02, 5.55, 45.17], [5.02, 10.22, 44.95], [5.02, 2.02, 44.71], [3.4, 8.79, 44.66], [5.02, 7.41, 44.28], [5.02, 12.02, 44.09], [5.02, 0.15, 43.43], [5.02, 4.75, 43.4], [3.4, 11.61, 43.28], [0.15, 2.49, 43.36], [0.15, 4.33, 42.51], [3.4, 8.94, 42.47], [3.4, 0.68, 42.07], [5.02, 7.54, 42.07], [0.15, 6.14, 41.67], [3.4, 10.75, 41.63], [3.4, 12.58, 40.82], [3.4, 3.49, 40.8], [5.02, 10.31, 40.74], [5.02, 1.23, 40.73], [5.02, 3.05, 39.91], [5.02, 7.66, 39.88], [5.02, 13.12, 39.47], [3.4, 6.26, 39.47], [5.02, 4.86, 39.07], [5.02, 9.47, 39.03], [5.02, 11.3, 38.22], [5.02, 2.21, 38.2], [3.4, 9.04, 38.15], [0.15, 13.66, 38.13], [0.15, 1.77, 37.32], [3.4, 6.39, 37.28], [3.4, 11.84, 36.87], [5.02, 4.99, 36.87], [0.15, 3.59, 36.47], [3.4, 8.2, 36.43], [3.41, 9.99, 35.65], [3.42, 0.92, 35.65], [5.02, 7.8, 35.45], [5.03, 12.38, 35.56], [5.03, 0.51, 34.81], [5.04, 5.11, 34.62], [5.02, 10.54, 34.3], [3.41, 3.69, 34.28], [5.02, 2.3, 33.9], [4.99, 6.92, 33.76], [4.94, 8.9, 32.76], [5.08, 13.47, 33.12], [3.38, 6.5, 32.94], [0.15, 11.17, 32.9], [0.19, 12.95, 32.31], [3.37, 3.6, 32.03], [3.46, 9.92, 31.51], [5.07, 2.14, 31.68], [0.2, 0.78, 31.23], [3.37, 5.37, 31.41], [4.98, 5.67, 30.69], [4.14, 11.84, 30.75], [1.77, 2.8, 48.57], [1.77, 6.92, 48.31], [0.15, 7.15, 47.6], [0.15, 11.73, 47.74], [0.15, 3.2, 47.48], [1.77, 10.46, 47.09], [0.15, 8.99, 46.93], [0.15, 13.24, 46.63], [0.15, 1.28, 46.1], [0.15, 6.05, 46.01], [1.77, 12.68, 45.85], [1.77, 3.75, 45.95], [1.77, 5.55, 45.17], [1.77, 10.22, 44.95], [1.77, 2.02, 44.71], [0.15, 8.79, 44.66], [1.77, 7.41, 44.28], [1.77, 12.02, 44.09], [1.77, 0.15, 43.43], [1.78, 4.75, 43.4], [0.15, 11.61, 43.28], [3.4, 2.49, 43.36], [3.4, 4.33, 42.51], [0.15, 8.94, 42.47], [0.15, 0.68, 42.07], [1.78, 7.54, 42.07], [3.4, 6.14, 41.67], [0.15, 10.75, 41.63], [0.15, 12.58, 40.82], [0.15, 3.49, 40.8], [1.77, 10.31, 40.74], [1.77, 1.23, 40.73], [1.78, 3.05, 39.91], [1.78, 7.66, 39.88], [1.77, 13.12, 39.47], [0.15, 6.26, 39.47], [1.78, 4.86, 39.07], [1.77, 9.47, 39.03], [1.77, 11.3, 38.22], [1.78, 2.21, 38.2], [0.15, 9.04, 38.15], [3.39, 13.66, 38.13], [3.4, 1.77, 37.32], [0.15, 6.39, 37.28], [0.15, 11.84, 36.87], [1.78, 4.99, 36.87], [3.4, 3.59, 36.47], [0.15, 8.2, 36.43], [0.14, 10.0, 35.6], [0.18, 0.94, 35.63], [1.77, 7.78, 35.53], [1.76, 12.37, 35.55], [1.81, 0.46, 34.8], [1.76, 5.12, 34.63], [1.77, 10.51, 34.32], [0.16, 3.65, 34.31], [1.8, 2.28, 33.97], [1.78, 6.97, 33.8], [1.85, 8.79, 32.98], [1.86, 13.48, 33.04], [0.15, 6.65, 32.86], [3.37, 11.27, 33.19], [3.54, 12.91, 32.15], [0.22, 3.61, 32.07], [0.26, 9.23, 31.68], [1.81, 2.02, 31.83], [3.45, 0.89, 31.2], [0.11, 5.37, 31.41], [1.75, 5.64, 30.6], [1.68, 10.28, 30.58]], "relaxed_positions_A": [[2.64, 2.48, 8.05], [2.31, 4.72, 7.43], [6.29, 0.55, 9.73], [3.24, 5.5, 9.06], [2.39, 0.54, 9.31], [5.26, 5.43, 8.77], [2.69, 4.56, 10.84], [3.55, 2.12, 10.9], [0.14, 4.88, 11.01], [5.99, 2.41, 11.32], [3.22, 5.85, 12.97], [0.17, 1.34, 12.97], [5.79, 6.33, 12.97], [2.21, 1.32, 12.97], [6.02, 2.36, 14.65], [0.34, 4.81, 14.66], [3.58, 2.04, 15.07], [2.78, 4.49, 15.08], [6.47, 1.0, 16.75], [3.41, 5.52, 16.75], [2.55, 0.52, 16.75], [5.45, 5.53, 16.75], [2.78, 4.49, 18.43], [3.58, 2.04, 18.44], [0.34, 4.81, 18.84], [6.02, 2.36, 18.86], [3.22, 5.85, 20.53], [0.17, 1.34, 20.53], [5.79, 6.33, 20.53], [2.21, 1.32, 20.53], [6.02, 2.36, 22.21], [0.34, 4.81, 22.22], [3.58, 2.04, 22.62], [2.78, 4.49, 22.63], [0.17, 0.64, 24.0], [3.42, 5.52, 24.31], [2.68, 0.53, 24.38], [5.46, 5.64, 24.23], [2.84, 4.41, 25.97], [3.43, 1.71, 26.48], [0.31, 4.44, 25.97], [5.98, 2.04, 26.13], [3.44, 6.27, 27.62], [6.42, 1.55, 28.07], [5.96, 6.14, 27.86], [1.95, 1.87, 28.54], [5.31, 2.91, 29.13], [1.39, 4.44, 28.66], [2.64, 9.34, 8.05], [2.31, 11.58, 7.43], [6.29, 7.41, 9.73], [3.24, 12.35, 9.06], [2.39, 7.39, 9.31], [5.26, 12.29, 8.77], [2.69, 11.41, 10.84], [3.55, 8.98, 10.9], [0.14, 11.74, 11.01], [5.99, 9.26, 11.32], [3.22, 12.71, 12.97], [0.17, 8.19, 12.97], [5.79, 13.19, 12.97], [2.21, 8.18, 12.97], [6.02, 9.22, 14.65], [0.34, 11.66, 14.66], [3.58, 8.9, 15.07], [2.78, 11.35, 15.08], [6.47, 7.86, 16.75], [3.41, 12.37, 16.75], [2.55, 7.38, 16.75], [5.45, 12.39, 16.75], [2.78, 11.35, 18.43], [3.58, 8.9, 18.44], [0.34, 11.66, 18.84], [6.02, 9.22, 18.86], [3.22, 12.71, 20.53], [0.17, 8.19, 20.53], [5.79, 13.19, 20.53], [2.21, 8.18, 20.53], [6.02, 9.22, 22.21], [0.34, 11.66, 22.22], [3.58, 8.9, 22.62], [2.78, 11.35, 22.63], [0.09, 7.93, 24.3], [3.4, 12.3, 24.38], [2.6, 7.41, 24.4], [5.45, 12.17, 24.38], [2.76, 11.43, 26.12], [3.46, 8.97, 26.28], [0.29, 11.7, 26.54], [6.01, 9.2, 26.38], [3.38, 13.34, 29.05], [0.11, 8.06, 28.0], [5.87, 13.26, 28.32], [2.1, 8.21, 28.39], [5.47, 9.05, 29.52], [0.83, 11.83, 29.56], [5.01, 2.79, 48.55], [5.01, 6.91, 48.3], [3.39, 7.14, 47.59], [3.39, 11.72, 47.73], [3.38, 3.19, 47.46], [5.01, 10.45, 47.08], [3.39, 8.98, 46.91], [3.39, 13.22, 46.62], [3.38, 1.27, 46.09], [3.39, 6.04, 46.0], [5.01, 12.67, 45.83], [5.01, 3.74, 45.93], [5.01, 5.54, 45.16], [5.01, 10.21, 44.94], [5.01, 2.01, 44.7], [3.39, 8.78, 44.64], [5.01, 7.4, 44.27], [5.01, 12.01, 44.08], [5.01, 0.14, 43.41], [5.01, 4.74, 43.39], [3.39, 11.6, 43.27], [0.14, 2.48, 43.35], [0.14, 4.32, 42.5], [3.39, 8.93, 42.46], [3.39, 0.67, 42.05], [5.01, 7.53, 42.05], [0.14, 6.13, 41.65], [3.39, 10.74, 41.61], [3.39, 12.56, 40.8], [3.39, 3.48, 40.78], [5.01, 10.3, 40.73], [5.01, 1.22, 40.71], [5.01, 3.04, 39.9], [5.01, 7.65, 39.86], [5.01, 13.11, 39.46], [3.39, 6.25, 39.46], [5.01, 4.85, 39.05], [5.01, 9.46, 39.02], [5.01, 11.29, 38.2], [5.01, 2.2, 38.18], [3.39, 9.03, 38.13], [0.14, 13.65, 38.11], [0.14, 1.76, 37.3], [3.39, 6.38, 37.26], [3.39, 11.83, 36.86], [5.01, 4.97, 36.86], [0.14, 3.57, 36.45], [3.39, 8.19, 36.42], [3.39, 9.98, 35.64], [3.4, 0.91, 35.64], [5.01, 7.79, 35.45], [5.02, 12.37, 35.56], [5.02, 0.51, 34.79], [5.03, 5.12, 34.62], [5.01, 10.54, 34.28], [3.39, 3.7, 34.25], [5.01, 2.29, 33.88], [4.98, 6.94, 33.74], [4.94, 8.89, 32.77], [5.07, 13.45, 33.12], [3.36, 6.5, 32.94], [0.14, 11.16, 32.88], [0.17, 12.94, 32.28], [3.35, 3.62, 32.03], [3.53, 9.96, 31.44], [5.06, 2.17, 31.65], [0.19, 0.81, 31.25], [3.35, 5.39, 31.39], [4.97, 5.68, 30.68], [4.16, 11.89, 30.74], [1.76, 2.79, 48.55], [1.76, 6.91, 48.3], [0.14, 7.14, 47.59], [0.14, 11.72, 47.73], [0.14, 3.19, 47.46], [1.76, 10.45, 47.08], [0.14, 8.98, 46.91], [0.14, 13.22, 46.62], [0.14, 1.27, 46.09], [0.14, 6.04, 46.0], [1.76, 12.67, 45.83], [1.76, 3.74, 45.93], [1.77, 5.54, 45.16], [1.76, 10.21, 44.94], [1.76, 2.01, 44.7], [0.14, 8.78, 44.64], [1.76, 7.4, 44.27], [1.76, 12.01, 44.08], [1.76, 0.14, 43.41], [1.77, 4.74, 43.39], [0.14, 11.6, 43.27], [3.39, 2.48, 43.35], [3.39, 4.32, 42.5], [0.14, 8.93, 42.46], [0.14, 0.67, 42.05], [1.77, 7.53, 42.05], [3.39, 6.13, 41.65], [0.14, 10.74, 41.61], [0.14, 12.56, 40.8], [0.14, 3.48, 40.78], [1.76, 10.3, 40.73], [1.76, 1.22, 40.71], [1.77, 3.04, 39.9], [1.77, 7.65, 39.86], [1.76, 13.11, 39.46], [0.14, 6.25, 39.46], [1.77, 4.85, 39.05], [1.76, 9.46, 39.02], [1.76, 11.29, 38.2], [1.77, 2.2, 38.18], [0.14, 9.03, 38.13], [3.39, 13.65, 38.11], [3.39, 1.76, 37.3], [0.14, 6.38, 37.26], [0.14, 11.83, 36.86], [1.77, 4.97, 36.86], [3.39, 3.57, 36.45], [0.14, 8.19, 36.42], [0.13, 9.99, 35.59], [0.16, 0.93, 35.62], [1.76, 7.75, 35.54], [1.75, 12.37, 35.54], [1.79, 0.46, 34.77], [1.74, 5.12, 34.63], [1.76, 10.51, 34.29], [0.15, 3.65, 34.28], [1.78, 2.27, 33.94], [1.76, 6.96, 33.8], [1.82, 8.76, 33.02], [1.84, 13.44, 33.04], [0.13, 6.64, 32.86], [3.36, 11.25, 33.16], [3.52, 12.92, 32.15], [0.21, 3.63, 32.07], [0.28, 9.21, 31.68], [1.79, 2.06, 31.78], [3.43, 0.9, 31.24], [0.1, 5.39, 31.38], [1.73, 5.65, 30.59], [1.71, 10.25, 30.59]], "largest_force_eV_per_A": 0.052}, "notes_on_the_results": {"warnings": ["Alone, the slab of InGaO₃ has states deep in its gap, as a face that isn't fully reconstructed does. Its bare levels, the dipole and the work may therefore be far from a real surface's, and so may the line-up where the crystals hardly bond.", "The joined cell has rearranged, moving an atom of Ag in Ag₃PS₄ by 1.6 Å and an atom of O in InGaO₃ by 2.3 Å, and another search could end elsewhere.", "The crystals have begun to react or mix, and the values include that. These atoms have lost at least half of their shortest bonds to their own crystal, and are bonded to the other: 1 Ag of Ag₃PS₄ (from S to O).", "Alone, the slab of InGaO₃ has rearranged, moving an atom of O by 2.1 Å, much as in the joined cell. Its bare levels are that slab's, and the work is measured against it."]}, "run_times": ["structure search with the learned potential PET-MAD and D3 (236 atoms): 795 s on 16 vCPUs (Intel Xeon).", "r²SCAN+rVV10 potentials and edges of a bulk crystal in our DFT code, 2 runs (10 to 16 atoms): 6 to 18 s each on 16 vCPUs (AMD EPYC, Intel Xeon).", "HSE06 band edges of a bulk crystal in our DFT code, 2 runs (10 to 16 atoms): 8 s each on 16 vCPUs (AMD EPYC).", "r²SCAN+rVV10 relaxation of a slab in our DFT code, 3 runs (96 to 236 atoms): 99 to 1,238 s each on 16 vCPUs (AMD EPYC).", "r²SCAN+rVV10 single point of a slab in our DFT code, 3 runs (96 to 236 atoms): 52 to 333 s each on 16 vCPUs (AMD EPYC)."]}